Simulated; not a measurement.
{"material": "Fm-3m ZrN(100) on R-3m GeSb₂Te₄(0001)", "family": "metals on semiconductors and insulators", "design": {"substrate": "GeSb2Te4", "film": "ZrN", "fit": 1}, "method": "One abrupt interface between two stoichiometric slabs in vacuum, at 0 K, with the film strained to the substrate. Indices are on the axes of each space group's standard setting. Each crystal was relaxed beforehand in r²SCAN+rVV10 in VASP. The learned potential PET-MAD ranked its faces and endings, and with D3 chose the arrangement, and but for magnetic metals and some other magnets set the film's thinning and inner displacements and each slab's far face, which DFT holds as they are. r²SCAN+rVV10 in our DFT code (PAW, 480 eV, dipole correction) relaxed up to 6 Å on each side of the interface, and the same atoms of each slab alone, for up to three pairs of endings. The values are those of the pair with the highest work of separation less the cost of its two cuts, which is the potential's less what the bare slabs gain in DFT. Band edges are those of the unstrained bulk crystals in HSE06, plus any spin–orbit shift, lined up by the atoms' potentials in each slab's middle, and followed to the interface along any field there. The spin–orbit shifts of GeSb₂Te₄ are HSE06's own, on that build. They're how far the whole zone's edges move, against the mean potential, when the coupling is turned on.", "check_against_measurements": {"summary": "The barriers were compared with published measurements on 249 pairs, whatever face was measured and with a pair's two barriers related by its measured gap, and were 0.45 eV off for electrons and 0.53 for holes (root mean square), with the largest misses on wide gaps. Their differences between two substrates under one metal beat predicting none, though for electrons only narrowly without the gaps of over 5 eV, but those between two metals on one substrate didn't: they were 0.44 eV off against 0.38, though 70% of those measured at 0.2 eV or more had the right sign. The works were compared with those of 62 pairs, mostly from liquid drops on ceramics or glass and then raised by 28% (the median by which the solid metals' calculated surface energies exceed their liquids' measured surface tensions), and were 0.76 J/m² too high on average, most of all on nitrides, SiC and diamond, and their differences were worse than predicting none (1.04 against 0.54 J/m²). The dipole is unchecked. Where two metals' barriers were calculated to differ by 0.65 eV or more, the measured difference was typically a third of that, so a ranking of metals is the calculation's, and may not hold in real contacts. The 25 electron barriers that were calculated at 0.6 eV or less, with 1.5 eV or more for holes, were 0.5 eV too low on average. About a fifth of the library was added after this comparison: most of its magnets, ordered alloys and semimetals, every crystal of over 24 atoms, and those with Pr, Nd or a noble gas. Eleven electron barriers with those metals, seven of them Cr's, were then 0.77 eV off, or 0.43 without Cr on BN, which was 2.2 eV too low. Three more were stopped unfinished.", "properties": {"electron barrier": {"bar": "missed, with an error in a change of substrate of 0.63 eV, against a bar of 0.40 and 1.31 for predicting no change", "least_change_taken_as_resolved": "0.65 eV"}, "hole barrier": {"bar": "missed, with an error in a change of substrate of 0.80 eV, against a bar of 0.40 and 1.71 for predicting no change", "least_change_taken_as_resolved": "0.8 eV"}}, "failed": {"a barrier's change between two metals on one substrate": "an error of 0.44 eV, against a bar of 0.40 and 0.38 for predicting no change", "work of separation": "an error in a change of 1.04 J/m², against a bar of 0.45 and 0.54 for predicting no change"}}, "known_limit": "Against measurements of liquid metals on crystals with a gap, this method's works of separation did worse than predicting no change. They are those of ideal, clean faces, and can be many times the measured ones, above all on diamond, SiC and nitrides. Our DFT code often warns that a k-mesh, which is shifted off Γ, lacks the crystal's symmetry. For 107 bulk crystals with that warning, the HSE06 gaps were within 0.1 eV of VASP's. Its effect on the slabs is untested.", "warnings": ["GeSb₂Te₄ is a small ordered cell, which stands for a crystal whose mixed atoms are usually disordered. Its gap and band edges may differ from a random one's by a few tenths of an eV.", "Nothing tests how far the two crystals would react in time, or whether this interface could be grown. Other faces, endings or oxygen contents can give very different values."], "caution": "Some of these results are doubtful; see the notes after them.", "substrate": {"formula": "GeSb2Te4", "space_group": "R-3m", "lattice_lengths_A": [4.26, 4.26, 41.25], "face": "(0001)", "cells_in_the_ending": 1, "outer_planes_before_relaxing": "Te, Sb at 1.7 Å", "on_the_relaxed_bare_face": "each element's outermost atom lies at a depth of 0.0 Å for Te, 1.7 Å for Sb and 5.4 Å for Ge", "hse06_gap_eV": 0.12, "r2scan_rvv10_gap_without_spin_orbit_coupling_eV": 0.31, "spin_orbit_coupling_included": true, "bare_ionisation_energy_eV": 4.57, "bare_electron_affinity_eV": 4.44}, "film": {"formula": "ZrN", "space_group": "Fm-3m", "lattice_lengths_A": [4.58, 4.58, 4.58], "face": "(100)", "cells_in_the_ending": 1, "outer_planes_before_relaxing": "ZrN, ZrN at 2.3 Å", "on_the_relaxed_bare_face": "each element's outermost atom lies at a depth of 0.0 Å for N and 0.2 Å for Zr", "note": "The lattice lengths are the unstrained crystal's, and the bare levels the strained film's.", "bare_work_function_eV": 2.16}, "fit": "12 cells of ZrN(100) on 8 of GeSb₂Te₄(0001), with [01-3] along [10-10], in 125.7 Å² and 256 atoms; the film is strained by +4.7% and −4.6% in the plane and +0.1% along its normal", "values": {"electron_barrier_eV": null, "hole_barrier_eV": null, "work_of_separation_J_per_m2": 0.92, "shortest_distance_across_A": 3.01, "interface_dipole_eV": null}, "standard_errors": {"electron_barrier_eV": null, "hole_barrier_eV": null, "interface_dipole_eV": null}, "definitions": {"electron_barrier_eV": "The substrate's conduction edge less the Fermi level.", "hole_barrier_eV": "The Fermi level less the substrate's valence edge.", "work_of_separation_J_per_m2": "The energy to part the interface into two relaxed slabs, with the film still strained.", "shortest_distance_across_A": "The shortest distance between an atom of the substrate and one of the film.", "interface_dipole_eV": "How far joining raises the film's levels against the substrate's, from where a common vacuum level puts them.", "standard_errors": "Rough allowances for tied endings, a field in a slab, charge in r²SCAN's bands or a semimetal's gap on the k-mesh. They aren't statistical, and leave out the method's own error."}, "search": ["the learned potential PET-MAD, with D3's dispersion, relaxed 32 placings, and has a work of separation of 1.02 J/m² for this one", "GeSb₂Te₄ ends, before relaxing and in one cell of its face, in Te, Sb at 1.7 Å", "ZrN ends, before relaxing and in one cell of its face, in ZrN, ZrN at 2.3 Å"], "other_endings": [], "bonding": "shortest distance across 3.01 Å (N–Te, the film's atom first); contacts within 1.17 times their covalent radii and 0.7 Å of both atoms' shortest: Zr–Te 8.0 per nm² at 3.07–3.59 Å", "structure": {"cell_A": [[0.0, 7.378, 0.0], [-17.039, 0.0, 0.0], [0.0, 0.0, 53.76]], "symbols": "Te Sb Te Ge Te Sb Te Te Sb Te Ge Te Sb Te Te Sb Te Ge Te Sb Te Te Sb Te Ge Te Sb Te Te Sb Te Ge Te Sb Te Te Sb Te Ge Te Sb Te Te Sb Te Ge Te Sb Te Te Sb Te Ge Te Sb Te Te Sb Te Ge Te Sb Te Te Sb Te Ge Te Sb Te Te Sb Te Ge Te Sb Te Te Sb Te Ge Te Sb Te Te Sb Te Ge Te Sb Te Te Sb Te Ge Te Sb Te Te Sb Te Ge Te Sb Te Te Sb Te Ge Te Sb Te Zr N Zr N Zr N Zr N Zr N Zr N Zr N Zr N Zr N Zr N Zr N Zr N Zr N Zr N Zr N Zr N Zr N Zr N Zr N Zr N Zr N Zr N Zr N Zr N Zr N Zr N Zr N Zr N Zr N Zr N Zr N Zr N Zr N Zr N Zr N Zr N Zr N Zr N Zr N Zr N Zr N Zr N Zr N Zr N Zr N Zr N Zr N Zr N Zr N Zr N Zr N Zr N Zr N Zr N Zr N Zr N Zr N Zr N Zr N Zr N Zr N Zr N Zr N Zr N Zr N Zr N Zr N Zr N Zr N Zr N Zr N Zr N", "substrate_atoms": 112, "positions_from_the_learned_potential_A": [[-12.78, 2.46, 7.38], [-10.64, 1.23, 9.08], [-12.78, 0.0, 11.09], [-12.78, 2.46, 12.74], [-10.65, 1.23, 14.43], [-10.65, 3.69, 16.44], [-12.78, 2.46, 18.14], [-10.65, 1.23, 21.1], [-12.78, 0.0, 22.8], [-12.78, 2.46, 24.81], [-10.65, 1.23, 26.49], [-10.68, 3.68, 28.36], [-12.79, 2.57, 30.12], [-10.53, 1.29, 31.96], [-14.91, 6.15, 7.38], [-12.77, 4.92, 9.08], [-14.91, 3.69, 11.09], [-14.91, 6.15, 12.74], [-12.78, 4.92, 14.43], [-12.78, 7.38, 16.44], [-14.91, 6.15, 18.14], [-12.78, 4.92, 21.1], [-14.91, 3.69, 22.8], [-14.91, 6.15, 24.81], [-12.78, 4.92, 26.49], [-12.78, 0.07, 28.41], [-14.95, 6.22, 30.17], [-12.65, 5.15, 32.14], [-8.52, 2.46, 7.38], [-6.38, 1.23, 9.08], [-8.52, 0.0, 11.09], [-8.52, 2.46, 12.74], [-6.39, 1.23, 14.43], [-6.39, 3.69, 16.44], [-8.52, 2.46, 18.14], [-6.39, 1.23, 21.1], [-8.52, 0.0, 22.8], [-8.52, 2.46, 24.81], [-6.39, 1.23, 26.49], [-6.4, 3.68, 28.16], [-8.46, 2.4, 30.18], [-6.36, 1.1, 31.9], [-10.65, 6.15, 7.38], [-8.51, 4.92, 9.08], [-10.65, 3.69, 11.09], [-10.65, 6.15, 12.74], [-8.52, 4.92, 14.43], [-8.52, 7.38, 16.44], [-10.65, 6.15, 18.14], [-8.52, 4.92, 21.1], [-10.65, 3.69, 22.8], [-10.65, 6.15, 24.81], [-8.52, 4.92, 26.49], [-8.51, 7.36, 28.18], [-10.66, 6.21, 30.25], [-8.42, 4.79, 31.9], [-4.26, 2.46, 7.38], [-2.12, 1.23, 9.08], [-4.26, 0.0, 11.09], [-4.26, 2.46, 12.74], [-2.13, 1.23, 14.43], [-2.13, 3.69, 16.44], [-4.26, 2.46, 18.14], [-2.13, 1.23, 21.1], [-4.26, 0.0, 22.8], [-4.26, 2.46, 24.81], [-2.13, 1.23, 26.49], [-2.17, 3.7, 28.26], [-4.26, 2.41, 30.1], [-2.2, 1.27, 31.87], [-6.39, 6.15, 7.38], [-4.25, 4.92, 9.08], [-6.39, 3.69, 11.09], [-6.39, 6.15, 12.74], [-4.26, 4.92, 14.43], [-4.26, 7.38, 16.44], [-6.39, 6.15, 18.14], [-4.26, 4.92, 21.1], [-6.39, 3.69, 22.8], [-6.39, 6.15, 24.81], [-4.26, 4.92, 26.49], [-4.28, 0.03, 28.24], [-6.37, 6.1, 30.12], [-4.26, 4.99, 31.9], [-17.04, 2.46, 7.38], [-14.9, 1.23, 9.08], [-17.04, 0.0, 11.09], [-17.04, 2.46, 12.74], [-14.91, 1.23, 14.43], [-14.91, 3.69, 16.44], [-17.04, 2.46, 18.14], [-14.91, 1.23, 21.1], [-17.04, 0.0, 22.8], [-17.04, 2.46, 24.81], [-14.91, 1.23, 26.49], [-14.9, 3.67, 28.28], [-0.05, 2.43, 30.21], [-15.15, 1.15, 32.04], [-2.13, 6.15, 7.38], [-17.03, 4.92, 9.08], [-2.13, 3.69, 11.09], [-2.13, 6.15, 12.74], [-0.0, 4.92, 14.43], [-0.0, 7.38, 16.44], [-2.13, 6.15, 18.14], [-0.0, 4.92, 21.1], [-2.13, 3.69, 22.8], [-2.13, 6.15, 24.81], [-0.0, 4.92, 26.49], [-16.99, 7.34, 28.27], [-2.17, 6.09, 30.14], [-0.11, 4.86, 31.91], [-15.88, 5.73, 46.2], [-13.75, 6.65, 46.38], [-15.17, 3.58, 44.01], [-15.88, 5.73, 44.05], [-15.88, 5.73, 41.74], [-0.97, 4.81, 41.74], [-15.17, 3.58, 39.45], [-15.88, 5.73, 39.45], [-15.88, 5.73, 37.17], [-15.17, 3.57, 37.09], [-15.17, 3.56, 34.92], [-15.85, 5.72, 34.91], [-1.68, 6.96, 46.2], [-16.59, 0.5, 46.38], [-0.97, 4.81, 44.01], [-1.68, 6.96, 44.05], [-1.68, 6.96, 41.74], [-3.81, 6.04, 41.74], [-0.97, 4.81, 39.45], [-1.68, 6.96, 39.45], [-1.68, 6.95, 37.16], [-0.97, 4.79, 37.1], [-0.96, 4.79, 34.87], [-1.67, 6.93, 34.87], [-0.26, 2.65, 46.2], [-15.17, 3.58, 46.38], [-16.59, 0.5, 44.01], [-0.26, 2.65, 44.05], [-0.26, 2.65, 41.74], [-2.39, 1.73, 41.74], [-16.59, 0.5, 39.45], [-0.26, 2.65, 39.45], [-0.27, 2.64, 37.17], [-16.59, 0.49, 37.08], [-16.57, 0.49, 34.85], [-0.25, 2.63, 34.89], [-4.52, 0.81, 46.2], [-2.39, 1.73, 46.38], [-3.81, 6.04, 44.01], [-4.52, 0.81, 44.05], [-4.52, 0.81, 41.74], [-6.65, 7.27, 41.74], [-3.81, 6.04, 39.45], [-4.52, 0.81, 39.45], [-4.52, 0.8, 37.16], [-3.81, 6.03, 37.09], [-3.82, 6.02, 34.87], [-4.51, 0.81, 34.87], [-3.1, 3.88, 46.2], [-0.97, 4.81, 46.38], [-2.39, 1.73, 44.01], [-3.1, 3.88, 44.05], [-3.1, 3.88, 41.74], [-5.23, 2.96, 41.74], [-2.39, 1.73, 39.45], [-3.1, 3.88, 39.45], [-3.1, 3.88, 37.16], [-2.39, 1.72, 37.1], [-2.38, 1.71, 34.87], [-3.08, 3.85, 34.88], [-8.78, 6.34, 46.2], [-6.65, 7.27, 46.38], [-8.07, 4.19, 44.01], [-8.78, 6.34, 44.05], [-8.78, 6.34, 41.74], [-10.91, 5.42, 41.74], [-8.07, 4.19, 39.45], [-8.78, 6.34, 39.45], [-8.78, 6.36, 37.17], [-8.07, 4.21, 37.11], [-8.08, 4.23, 34.88], [-8.79, 6.38, 34.89], [-7.36, 2.04, 46.2], [-5.23, 2.96, 46.38], [-6.65, 7.26, 44.01], [-7.36, 2.04, 44.05], [-7.36, 2.04, 41.74], [-9.49, 1.12, 41.74], [-6.65, 7.27, 39.45], [-7.36, 2.04, 39.45], [-7.37, 2.05, 37.17], [-6.65, 7.28, 37.09], [-6.65, 7.29, 34.88], [-7.38, 2.08, 34.9], [-5.94, 5.11, 46.2], [-3.81, 6.04, 46.38], [-5.23, 2.96, 44.01], [-5.94, 5.11, 44.05], [-5.94, 5.11, 41.74], [-8.07, 4.19, 41.74], [-5.23, 2.96, 39.45], [-5.94, 5.11, 39.45], [-5.94, 5.12, 37.16], [-5.23, 2.96, 37.08], [-5.24, 2.96, 34.9], [-5.96, 5.12, 34.88], [-11.62, 0.19, 46.2], [-9.49, 1.12, 46.38], [-10.91, 5.42, 44.01], [-11.62, 0.19, 44.05], [-11.62, 0.19, 41.74], [-13.75, 6.65, 41.74], [-10.91, 5.42, 39.45], [-11.62, 0.19, 39.45], [-11.62, 0.19, 37.18], [-10.91, 5.42, 37.09], [-10.92, 5.42, 34.88], [-11.64, 0.19, 34.93], [-10.2, 3.27, 46.2], [-8.07, 4.19, 46.38], [-9.49, 1.12, 44.01], [-10.2, 3.27, 44.05], [-10.2, 3.27, 41.74], [-12.33, 2.35, 41.74], [-9.49, 1.12, 39.45], [-10.2, 3.27, 39.45], [-10.19, 3.28, 37.17], [-9.49, 1.13, 37.1], [-9.5, 1.13, 34.88], [-10.22, 3.29, 34.91], [-14.46, 1.42, 46.2], [-12.33, 2.35, 46.38], [-13.75, 6.65, 44.01], [-14.46, 1.42, 44.05], [-14.46, 1.42, 41.74], [-16.59, 0.5, 41.74], [-13.75, 6.65, 39.45], [-14.46, 1.42, 39.45], [-14.46, 1.41, 37.19], [-13.75, 6.64, 37.09], [-13.74, 6.64, 34.87], [-14.42, 1.44, 34.98], [-13.04, 4.5, 46.2], [-10.91, 5.42, 46.38], [-12.33, 2.35, 44.01], [-13.04, 4.5, 44.05], [-13.04, 4.5, 41.74], [-15.17, 3.58, 41.74], [-12.33, 2.35, 39.45], [-13.04, 4.5, 39.45], [-13.04, 4.5, 37.2], [-12.32, 2.34, 37.11], [-12.32, 2.34, 34.94], [-13.07, 4.45, 35.0]], "relaxed_positions_A": [[-12.78, 2.46, 7.38], [-10.64, 1.23, 9.08], [-12.78, 0.0, 11.09], [-12.78, 2.46, 12.74], [-10.65, 1.23, 14.43], [-10.65, 3.69, 16.44], [-12.78, 2.46, 18.14], [-10.65, 1.23, 21.1], [-12.78, 0.0, 22.8], [-12.78, 2.46, 24.81], [-10.65, 1.23, 26.49], [-10.66, 3.71, 28.25], [-12.81, 2.62, 30.04], [-10.61, 1.3, 31.92], [-14.91, 6.15, 7.38], [-12.77, 4.92, 9.08], [-14.91, 3.69, 11.09], [-14.91, 6.15, 12.74], [-12.78, 4.92, 14.43], [-12.78, 7.38, 16.44], [-14.91, 6.15, 18.14], [-12.78, 4.92, 21.1], [-14.91, 3.69, 22.8], [-14.91, 6.15, 24.81], [-12.78, 4.92, 26.49], [-12.79, 0.06, 28.3], [-14.93, 6.27, 30.13], [-12.67, 5.12, 32.05], [-8.52, 2.46, 7.38], [-6.38, 1.23, 9.08], [-8.52, 0.0, 11.09], [-8.52, 2.46, 12.74], [-6.39, 1.23, 14.43], [-6.39, 3.69, 16.44], [-8.52, 2.46, 18.14], [-6.39, 1.23, 21.1], [-8.52, 0.0, 22.8], [-8.52, 2.46, 24.81], [-6.39, 1.23, 26.49], [-6.4, 3.7, 28.15], [-8.51, 2.45, 30.17], [-6.4, 1.14, 31.9], [-10.65, 6.15, 7.38], [-8.51, 4.92, 9.08], [-10.65, 3.69, 11.09], [-10.65, 6.15, 12.74], [-8.52, 4.92, 14.43], [-8.52, 7.38, 16.44], [-10.65, 6.15, 18.14], [-8.52, 4.92, 21.1], [-10.65, 3.69, 22.8], [-10.65, 6.15, 24.81], [-8.52, 4.92, 26.49], [-8.51, 7.37, 28.15], [-10.71, 6.24, 30.2], [-8.46, 4.83, 31.88], [-4.26, 2.46, 7.38], [-2.12, 1.23, 9.08], [-4.26, 0.0, 11.09], [-4.26, 2.46, 12.74], [-2.13, 1.23, 14.43], [-2.13, 3.69, 16.44], [-4.26, 2.46, 18.14], [-2.13, 1.23, 21.1], [-4.26, 0.0, 22.8], [-4.26, 2.46, 24.81], [-2.13, 1.23, 26.49], [-2.16, 3.7, 28.2], [-4.26, 2.44, 30.06], [-2.18, 1.26, 31.83], [-6.39, 6.15, 7.38], [-4.25, 4.92, 9.08], [-6.39, 3.69, 11.09], [-6.39, 6.15, 12.74], [-4.26, 4.92, 14.43], [-4.26, 7.38, 16.44], [-6.39, 6.15, 18.14], [-4.26, 4.92, 21.1], [-6.39, 3.69, 22.8], [-6.39, 6.15, 24.81], [-4.26, 4.92, 26.49], [-4.26, 0.03, 28.2], [-6.36, 6.16, 30.12], [-4.25, 4.99, 31.88], [-17.04, 2.46, 7.38], [-14.9, 1.23, 9.08], [-17.04, 0.0, 11.09], [-17.04, 2.46, 12.74], [-14.91, 1.23, 14.43], [-14.91, 3.69, 16.44], [-17.04, 2.46, 18.14], [-14.91, 1.23, 21.1], [-17.04, 0.0, 22.8], [-17.04, 2.46, 24.81], [-14.91, 1.23, 26.49], [-14.91, 3.69, 28.2], [-0.02, 2.45, 30.18], [-15.09, 1.17, 31.99], [-2.13, 6.15, 7.38], [-17.03, 4.92, 9.08], [-2.13, 3.69, 11.09], [-2.13, 6.15, 12.74], [0.0, 4.92, 14.43], [0.0, 7.38, 16.44], [-2.13, 6.15, 18.14], [0.0, 4.92, 21.1], [-2.13, 3.69, 22.8], [-2.13, 6.15, 24.81], [0.0, 4.92, 26.49], [-17.02, 7.37, 28.2], [-2.15, 6.09, 30.11], [-0.04, 4.85, 31.89], [-15.87, 5.72, 46.18], [-13.74, 6.64, 46.36], [-15.16, 3.57, 43.99], [-15.87, 5.72, 44.02], [-15.87, 5.72, 41.72], [-0.96, 4.8, 41.72], [-15.16, 3.57, 39.42], [-15.87, 5.72, 39.42], [-15.88, 5.73, 37.16], [-15.16, 3.57, 37.08], [-15.16, 3.57, 34.91], [-15.85, 5.73, 34.91], [-1.67, 6.95, 46.18], [-16.58, 0.5, 46.36], [-0.96, 4.8, 43.99], [-1.67, 6.95, 44.02], [-1.67, 6.95, 41.72], [-3.8, 6.03, 41.72], [-0.96, 4.8, 39.42], [-1.67, 6.95, 39.42], [-1.67, 6.95, 37.15], [-0.96, 4.79, 37.08], [-0.95, 4.79, 34.87], [-1.66, 6.93, 34.88], [-0.25, 2.65, 46.18], [-15.16, 3.57, 46.36], [-16.58, 0.5, 43.99], [-0.25, 2.65, 44.02], [-0.25, 2.65, 41.72], [-2.38, 1.73, 41.72], [-16.58, 0.5, 39.42], [-0.25, 2.65, 39.42], [-0.26, 2.64, 37.16], [-16.58, 0.49, 37.06], [-16.56, 0.5, 34.86], [-0.24, 2.63, 34.89], [-4.51, 0.8, 46.18], [-2.38, 1.73, 46.36], [-3.8, 6.03, 43.99], [-4.51, 0.8, 44.02], [-4.51, 0.8, 41.72], [-6.64, 7.26, 41.72], [-3.8, 6.03, 39.42], [-4.51, 0.8, 39.42], [-4.51, 0.8, 37.15], [-3.8, 6.03, 37.07], [-3.81, 6.02, 34.87], [-4.51, 0.8, 34.88], [-3.09, 3.88, 46.18], [-0.96, 4.8, 46.36], [-2.38, 1.72, 43.99], [-3.09, 3.88, 44.02], [-3.09, 3.88, 41.72], [-5.22, 2.96, 41.72], [-2.38, 1.73, 39.42], [-3.09, 3.88, 39.42], [-3.08, 3.88, 37.15], [-2.38, 1.72, 37.09], [-2.37, 1.71, 34.87], [-3.08, 3.86, 34.88], [-8.77, 6.34, 46.18], [-6.64, 7.26, 46.36], [-8.06, 4.18, 43.99], [-8.77, 6.34, 44.02], [-8.77, 6.34, 41.72], [-10.9, 5.41, 41.72], [-8.06, 4.18, 39.42], [-8.77, 6.34, 39.42], [-8.77, 6.35, 37.16], [-8.06, 4.19, 37.09], [-8.07, 4.2, 34.87], [-8.78, 6.37, 34.89], [-7.35, 2.03, 46.18], [-5.22, 2.96, 46.36], [-6.64, 7.26, 43.99], [-7.35, 2.03, 44.02], [-7.35, 2.03, 41.72], [-9.48, 1.11, 41.72], [-6.64, 7.26, 39.42], [-7.35, 2.03, 39.42], [-7.36, 2.04, 37.16], [-6.64, 7.27, 37.07], [-6.64, 7.28, 34.87], [-7.37, 2.06, 34.9], [-5.93, 5.11, 46.18], [-3.8, 6.03, 46.36], [-5.22, 2.95, 43.99], [-5.93, 5.11, 44.02], [-5.93, 5.11, 41.72], [-8.06, 4.18, 41.72], [-5.22, 2.96, 39.42], [-5.93, 5.11, 39.42], [-5.94, 5.11, 37.15], [-5.22, 2.96, 37.06], [-5.22, 2.96, 34.89], [-5.95, 5.12, 34.89], [-11.61, 0.19, 46.18], [-9.48, 1.11, 46.36], [-10.9, 5.41, 43.99], [-11.61, 0.19, 44.02], [-11.61, 0.19, 41.72], [-13.74, 6.64, 41.72], [-10.9, 5.41, 39.42], [-11.61, 0.19, 39.42], [-11.61, 0.18, 37.17], [-10.9, 5.41, 37.06], [-10.91, 5.41, 34.86], [-11.62, 0.18, 34.92], [-10.19, 3.26, 46.18], [-8.06, 4.18, 46.36], [-9.48, 1.11, 43.99], [-10.19, 3.26, 44.02], [-10.19, 3.26, 41.72], [-12.32, 2.34, 41.72], [-9.48, 1.11, 39.42], [-10.19, 3.26, 39.42], [-10.18, 3.27, 37.16], [-9.48, 1.12, 37.08], [-9.49, 1.12, 34.87], [-10.2, 3.27, 34.9], [-14.45, 1.42, 46.18], [-12.32, 2.34, 46.36], [-13.74, 6.64, 43.99], [-14.45, 1.42, 44.02], [-14.45, 1.42, 41.72], [-16.58, 0.5, 41.72], [-13.74, 6.64, 39.42], [-14.45, 1.42, 39.42], [-14.45, 1.41, 37.17], [-13.74, 6.64, 37.07], [-13.74, 6.63, 34.88], [-14.42, 1.43, 34.95], [-13.03, 4.49, 46.18], [-10.9, 5.41, 46.36], [-12.32, 2.34, 43.99], [-13.03, 4.49, 44.02], [-13.03, 4.49, 41.72], [-15.16, 3.57, 41.72], [-12.32, 2.34, 39.42], [-13.03, 4.49, 39.42], [-13.03, 4.49, 37.17], [-12.32, 2.34, 37.08], [-12.32, 2.33, 34.91], [-13.06, 4.45, 34.96]], "largest_force_eV_per_A": 0.019}, "notes_on_the_results": {"warnings": ["Spin–orbit coupling may close or invert GeSb₂Te₄'s gap, so its edges may be out by a few tenths of an eV.", "The Fermi level has reached r²SCAN's own conduction band, whose carriers hold it back, so the barriers are less sure. The edges are read just behind the relaxed atoms.", "The comparison with measurements had no search of the whole zone, and took every spin–orbit shift from r²SCAN, so it doesn't test how the edges of GeSb₂Te₄ are found here."], "why_null": "Values of electron_barrier_eV, hole_barrier_eV and interface_dipole_eV that aren't known to be sound are left out."}, "run_times": ["structure search with the learned potential PET-MAD and D3 (256 atoms): 200 s on 16 vCPUs (Intel Xeon).", "r²SCAN+rVV10 potentials and edges of a bulk crystal in our DFT code (7 atoms): 18 s on 16 vCPUs (Intel Xeon).", "HSE06 band edges of a bulk crystal in our DFT code (7 atoms): 31 s on 16 vCPUs (AMD EPYC).", "r²SCAN+rVV10 relaxation of a slab in our DFT code, 3 runs (112 to 256 atoms): 73 to 1,693 s each on 16 vCPUs (Intel Xeon).", "r²SCAN+rVV10 single point of a slab in our DFT code (256 atoms): 499 s on 60 vCPUs (Intel Xeon).", "r²SCAN+rVV10 single point of a slab in our DFT code, 2 runs (112 to 144 atoms): 83 to 95 s each on 16 vCPUs (AMD EPYC).", "HSE06 band edges of GeSb₂Te₄, at listed points and over the zone, in our DFT code (7 atoms): 35 s on 16 vCPUs (Intel Xeon).", "HSE06 band edges of GeSb₂Te₄ over the zone, without and with spin–orbit coupling, each started from r²SCAN, in our DFT code (7 atoms): 131 s on 16 vCPUs (Intel Xeon)."]}